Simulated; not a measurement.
{"formula": "Mg4NiGa3", "space_group": "Pmm2", "property": "Bader charges", "method": {"name": "r²SCAN, with Bader's analysis of the density", "program": "our DFT code", "known_error": "In our tests on over 100 crystals, our DFT code's and VASP's mean charges of an element differed by 0.01 e in the median, and by about 0.3 e at most, in perchlorates, where our DFT code's match a calculation with all the electrons."}, "notes": ["Sites are numbered by element in the order of the structure's list, and are given only where an element's atoms differ by 0.05 e or more.", "A Bader charge is not an oxidation state: in a salt it's usually smaller, and in an alloy it also counts how the atoms share the space.", "Our own script averages the atoms' charges, and gives any maximum of the density on a bond between two like atoms of a non-metal or metalloid to those atoms.", "Electrons between the atoms, as in an electride, count as an atom's unless the density has a maximum there."], "structure": {"cell": {"a": 3.319, "b": 4.17, "c": 10.245}, "sites": [["Mg", "1a", 0, 0, 0], ["Mg", "1b", 0, 0.5, 0.346], ["Mg", "1c", 0.5, 0, 0.5344], ["Mg", "1d", 0.5, 0.5, 0.832], ["Ni", "1a", 0, 0, 0.7378], ["Ga", "1b", 0, 0.5, 0.6196], ["Ga", "1c", 0.5, 0, 0.254], ["Ga", "1d", 0.5, 0.5, 0.106]], "relaxed_in": "r²SCAN", "starting_structure": "a guess, made by putting other elements into a known structure and scaling its cell"}, "values": {"mean_charges_e": {"Mg": 1.52, "Ni": -1.73, "Ga": -1.45}, "charges_of_unlike_sites_e": {"Mg1": 1.49, "Mg2": 1.51, "Mg3": 1.54, "Mg4": 1.53}, "mean_basin_volumes_Å3": {"Mg": 6.9, "Ni": 26.9, "Ga": 29.2}}, "ground_state": {"method": "r²SCAN", "program": "our DFT code", "energy_above_hull_meV_per_atom": 78, "magnetic_order": "none"}, "run_times": {"this_property": ["Our DFT code, r²SCAN single point with Bader charges (8 atoms, 624 k-points): 48 s on 4 vCPUs (AMD EPYC)."]}}